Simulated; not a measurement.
{"formula": "CsPmMo2O8", "space_group": "P-3m1", "property": "band gap", "method": {"name": "HSE06, without phonons or spin–orbit coupling", "program": "our DFT code"}, "notes": ["Real 4f levels can lie within the gap, and absorb light below it.", "The remaining notes are on the crystal's structure and ground state.", "Pm is calculated as trivalent, with its 4f electrons held in the core, so their moment and levels are left out. Its PAW file is pslibrary's, regenerated with an added f projector that was set by agreement with VASP."], "caution": "The crystal's structure or ground state is in some doubt; see the notes after the results.", "structure": {"cell": {"a": 6.093, "c": 8.275}, "sites": [["Cs", "1a", 0, 0, 0], ["Pm", "1b", 0, 0, 0.5], ["Mo", "2d", "1/3", "2/3", 0.2563], ["O", "2d", "1/3", "2/3", 0.0483], ["O", "6i", 0.1736, 0.8264, 0.3258]], "relaxed_in": "r²SCAN", "starting_structure": "a guess, made by putting other elements into another crystal's structure, and relaxing or resizing it with learned potentials"}, "values": {"band_gap_eV": 5.56, "gap_type": "indirect, but nearly direct", "valence_top_at": "M", "conduction_bottom_at": "Γ", "least_direct_gap_eV": 5.59, "least_direct_gap_at": "Γ"}, "ground_state": {"method": "r²SCAN", "program": "our DFT code", "energy_above_hull_meV_per_atom": 42, "band_gap_eV": 4.5, "magnetic_order_without_4f_moments": "none"}, "notes_on_the_results": {"notes": ["The remaining notes are on the crystal's structure and ground state.", "The crystal lies 42 meV per atom above another structure of this formula, one built by analogy with a form of CsSmMo₂O₈, in space group P2/c."], "on_the_method": {"known_error": "In our tests on 35 oxides of early transition metals to which it gave over 4 eV, HSE06's gap was always wider than the measured one, mostly an edge of absorption, by 1.0 eV on average."}}, "run_times": {"this_property": ["Our DFT code, HSE06 single point with band energies (12 atoms, 18 k-points, bands at 2 k-points): 36 s on 16 vCPUs (Intel Xeon)."]}}